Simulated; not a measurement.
{"material": "P6₃/mmc PtSn(10-11) on I4₁/amd ZrSiO₄(100)", "family": "metals on semiconductors and insulators", "design": {"substrate": "ZrSiO4", "film": "PtSn", "fit": 1}, "method": "One abrupt interface between two stoichiometric slabs in vacuum, at 0 K, with the film strained to the substrate. Indices are on the axes of each space group's standard setting. Each crystal was relaxed beforehand in r²SCAN+rVV10 in VASP. The learned potential PET-MAD ranked its faces and endings, and with D3 chose the arrangement, and but for magnetic metals and some other magnets set the film's thinning and inner displacements and each slab's far face, which DFT holds as they are. r²SCAN+rVV10 in our DFT code (PAW, 480 eV, dipole correction) relaxed up to 6 Å on each side of the interface, and the same atoms of each slab alone, for up to three pairs of endings. The values are those of the pair with the highest work of separation less the cost of its two cuts, which is the potential's less what the bare slabs gain in DFT. Band edges are those of the unstrained bulk crystals in HSE06, plus any spin–orbit shift from r²SCAN in VASP, lined up by the atoms' potentials in each slab's middle, and followed to the interface along any field there.", "check_against_measurements": {"summary": "The barriers were compared with published measurements on 249 pairs, whatever face was measured and with a pair's two barriers related by its measured gap, and were 0.45 eV off for electrons and 0.53 for holes (root mean square), with the largest misses on wide gaps. Their differences between two substrates under one metal beat predicting none, though for electrons only narrowly without the gaps of over 5 eV, but those between two metals on one substrate didn't: they were 0.44 eV off against 0.38, though 70% of those measured at 0.2 eV or more had the right sign. The works were compared with those of 62 pairs, mostly from liquid drops on ceramics or glass and then raised by 28% (the median by which the solid metals' calculated surface energies exceed their liquids' measured surface tensions), and were 0.76 J/m² too high on average, most of all on nitrides, SiC and diamond, and their differences were worse than predicting none (1.04 against 0.54 J/m²). The dipole is unchecked. Where two metals' barriers were calculated to differ by 0.65 eV or more, the measured difference was typically a third of that, so a ranking of metals is the calculation's, and may not hold in real contacts. The 25 electron barriers that were calculated at 0.6 eV or less, with 1.5 eV or more for holes, were 0.5 eV too low on average. About a fifth of the library was added after this comparison: most of its magnets, ordered alloys and semimetals, every crystal of over 24 atoms, and those with Pr, Nd or a noble gas. Eleven electron barriers with those metals, seven of them Cr's, were then 0.77 eV off, or 0.43 without Cr on BN, which was 2.2 eV too low. Three more were stopped unfinished.", "properties": {"electron barrier": {"bar": "missed, with an error in a change of substrate of 0.63 eV, against a bar of 0.40 and 1.31 for predicting no change", "least_change_taken_as_resolved": "0.65 eV"}, "hole barrier": {"bar": "missed, with an error in a change of substrate of 0.80 eV, against a bar of 0.40 and 1.71 for predicting no change", "least_change_taken_as_resolved": "0.8 eV"}}, "failed": {"a barrier's change between two metals on one substrate": "an error of 0.44 eV, against a bar of 0.40 and 0.38 for predicting no change", "work of separation": "an error in a change of 1.04 J/m², against a bar of 0.45 and 0.54 for predicting no change"}}, "known_limit": "Against measurements of liquid metals on crystals with a gap, this method's works of separation did worse than predicting no change. They are those of ideal, clean faces, and can be many times the measured ones, above all on diamond, SiC and nitrides.", "warnings": ["Nothing tests how far the two crystals would react in time, or whether this interface could be grown. Other faces, endings or oxygen contents can give very different values."], "substrate": {"formula": "ZrSiO4", "space_group": "I4_1/amd", "lattice_lengths_A": [6.605, 6.605, 5.99], "face": "(100)", "cells_in_the_ending": 1, "outer_planes_before_relaxing": "O₂, Zr₂Si₂O₄ at 1.2 Å, O₂ at 2.4 Å", "on_the_relaxed_bare_face": "each element's outermost atom lies at a depth of 0.0 Å for O, 1.1 Å for Si and 1.2 Å for Zr", "hse06_gap_eV": 6.49, "r2scan_rvv10_gap_without_spin_orbit_coupling_eV": 5.27, "spin_orbit_coupling_included": true, "bare_ionisation_energy_eV": 9.01, "bare_electron_affinity_eV": 2.52}, "film": {"formula": "PtSn", "space_group": "P6_3/mmc", "lattice_lengths_A": [4.128, 4.128, 5.466], "face": "(10-11)", "cells_in_the_ending": 1, "outer_planes_before_relaxing": "Pt, PtSn at 1.4 Å, Sn at 1.7 Å, Pt at 3.0 Å", "on_the_relaxed_bare_face": "each element's outermost atom lies at a depth of 0.0 Å for Pt and 0.7 Å for Sn", "note": "The lattice lengths are the unstrained crystal's, and the bare levels the strained film's.", "bare_work_function_eV": 4.88}, "fit": "3 cells of PtSn(10-11) on 2 of ZrSiO₄(100), with [01-1-1] along [01-1], in 79.1 Å² and 192 atoms; the film is strained by +1.1% and −3.3% in the plane and +1.4% along its normal", "values": {"electron_barrier_eV": 2.28, "hole_barrier_eV": 4.21, "work_of_separation_J_per_m2": 0.76, "shortest_distance_across_A": 2.12, "interface_dipole_eV": 0.08}, "standard_errors": {}, "definitions": {"electron_barrier_eV": "The substrate's conduction edge less the Fermi level.", "hole_barrier_eV": "The Fermi level less the substrate's valence edge.", "work_of_separation_J_per_m2": "The energy to part the interface into two relaxed slabs, with the film still strained.", "shortest_distance_across_A": "The shortest distance between an atom of the substrate and one of the film.", "interface_dipole_eV": "How far joining raises the film's levels against the substrate's, from where a common vacuum level puts them."}, "search": ["the learned potential PET-MAD, with D3's dispersion, relaxed 32 placings of 2 pairs of endings, and has a work of separation of 0.85 J/m² for this one", "ZrSiO₄ ends, before relaxing and in one cell of its face, in O₂, Zr₂Si₂O₄ at 1.2 Å, O₂ at 2.4 Å", "PtSn ends, before relaxing and in one cell of its face, in Pt, PtSn at 1.4 Å, Sn at 1.7 Å, Pt at 3.0 Å"], "other_endings": ["in the same DFT with PtSn ending in PtSn, Sn at 0.5 Å, Pt at 1.7 Å, PtSn at 3.1 Å, which ranks 0.16 J/m² behind: electron barrier 2.02 eV, hole barrier 4.47 eV, dipole +0.02 eV and work of separation 0.61 J/m², with a bare work function of 4.55 eV for PtSn and Sn–O nearest across (its joined cell's furthest atom, of Pt, moved 0.64 Å)"], "bonding": "shortest distance across 2.12 Å (Pt–O, the film's atom first); contacts within 1.17 times their covalent radii and 0.7 Å of both atoms' shortest: Pt–O 2.5 per nm² at 2.12–2.19 Å, Pt–Zr 1.3 per nm² at 3.02 Å", "structure": {"cell_A": [[5.99, 6.605, 0.0], [-5.99, 6.605, 0.0], [0.0, 0.0, 44.8]], "symbols": "O O Zr Zr Si Si O O O O O O O O Zr Zr Si Si O O O O O O O O Zr Zr Si Si O O O O O O O O Zr Zr Si Si O O O O O O O O Zr Zr Si Si O O O O O O O O Zr Zr Si Si O O O O O O O O Zr Zr Si Si O O O O O O O O Zr Zr Si Si O O O O O O O O Zr Zr Si Si O O O O O O O O Zr Zr Si Si O O O O O O O O Zr Zr Si Si O O O O O O O O Zr Zr Si Si O O O O O O Sn Pt Sn Pt Sn Pt Sn Pt Sn Pt Sn Pt Sn Pt Sn Pt Sn Pt Sn Pt Sn Pt Sn Pt Sn Pt Sn Pt Sn Pt Sn Pt Sn Pt Sn Pt Sn Pt Sn Pt Sn Pt Sn Pt Sn Pt Sn Pt", "substrate_atoms": 144, "positions_from_the_learned_potential_A": [[-1.24, 9.91, 6.84], [-0.26, 6.6, 6.84], [-4.56, 6.6, 8.06], [-2.92, 9.91, 8.06], [-0.03, 3.3, 7.9], [-1.47, 6.6, 7.9], [1.11, 2.11, 7.88], [-2.6, 7.79, 7.88], [1.11, 4.49, 7.88], [3.39, 5.41, 7.88], [-0.49, 6.6, 9.24], [-1.01, 9.91, 9.24], [-4.09, 6.6, 10.09], [2.59, 3.3, 10.09], [-1.48, 9.91, 11.31], [5.97, 6.61, 11.31], [-3.0, 6.6, 11.31], [1.51, 3.3, 11.31], [4.06, 5.38, 11.32], [0.44, 4.52, 11.32], [-1.93, 7.83, 11.31], [0.44, 2.08, 11.31], [2.57, 3.3, 12.53], [-4.07, 6.61, 12.53], [-1.07, 9.91, 13.4], [-0.42, 6.61, 13.4], [-4.49, 6.61, 14.61], [2.99, 3.3, 14.61], [0.0, 3.3, 14.61], [-1.5, 6.61, 14.61], [1.07, 2.08, 14.61], [-2.57, 7.82, 14.61], [1.07, 4.52, 14.61], [3.42, 5.39, 14.61], [-0.42, 6.61, 15.83], [-1.07, 9.91, 15.83], [-4.07, 6.61, 16.7], [2.57, 3.3, 16.7], [-1.5, 9.91, 17.92], [0.0, 0.0, 17.92], [-2.99, 6.61, 17.92], [1.5, 3.3, 17.92], [4.07, 5.39, 17.92], [0.42, 4.52, 17.92], [-1.92, 7.82, 17.92], [0.42, 2.08, 17.92], [2.57, 3.3, 19.13], [-4.07, 6.61, 19.13], [-1.07, 9.91, 20.0], [-0.42, 6.61, 20.0], [-4.49, 6.6, 21.2], [2.98, 3.31, 21.18], [-0.01, 3.3, 21.22], [-1.5, 6.61, 21.2], [1.06, 2.08, 21.24], [-2.57, 7.83, 21.23], [1.06, 4.52, 21.22], [3.43, 5.39, 21.22], [-0.43, 6.6, 22.43], [-1.09, 9.92, 22.43], [-4.05, 6.57, 23.3], [2.55, 3.33, 23.28], [-1.56, 9.92, 24.44], [-5.97, 6.61, 24.51], [-3.05, 6.59, 24.61], [1.49, 3.31, 24.53], [4.05, 5.42, 24.68], [0.4, 4.52, 24.52], [-1.93, 7.81, 24.57], [0.41, 2.1, 24.53], [2.63, 3.31, 25.68], [1.74, 6.64, 25.7], [-1.24, 3.3, 6.84], [5.73, 6.6, 6.84], [1.43, 6.6, 8.06], [-2.92, 3.3, 8.06], [-0.03, 9.91, 7.9], [4.52, 6.6, 7.9], [1.11, 8.72, 7.88], [3.39, 7.79, 7.88], [1.11, 11.1, 7.88], [-2.6, 5.41, 7.88], [5.5, 6.6, 9.24], [-1.01, 3.3, 9.24], [1.9, 6.6, 10.09], [2.59, 9.91, 10.09], [-1.48, 3.3, 11.31], [-0.02, 6.61, 11.31], [2.99, 6.6, 11.31], [1.51, 9.91, 11.31], [-1.93, 5.38, 11.32], [0.44, 11.13, 11.32], [4.06, 7.83, 11.31], [0.44, 8.69, 11.31], [2.57, 9.91, 12.53], [1.92, 6.61, 12.53], [-1.07, 3.3, 13.4], [5.57, 6.61, 13.4], [1.5, 6.61, 14.61], [-2.99, 3.3, 14.61], [0.0, 9.91, 14.61], [4.49, 6.61, 14.61], [1.07, 8.69, 14.61], [3.42, 7.82, 14.61], [1.07, 11.13, 14.61], [-2.57, 5.39, 14.61], [5.57, 6.61, 15.83], [-1.07, 3.3, 15.83], [1.92, 6.61, 16.7], [2.57, 9.91, 16.7], [-1.5, 3.3, 17.92], [0.0, 6.61, 17.92], [2.99, 6.61, 17.92], [1.5, 9.91, 17.92], [-1.92, 5.39, 17.92], [0.42, 11.13, 17.92], [4.07, 7.82, 17.92], [0.42, 8.69, 17.92], [2.57, 9.91, 19.13], [1.92, 6.61, 19.13], [-1.07, 3.3, 20.0], [5.57, 6.61, 20.0], [1.51, 6.6, 21.19], [2.99, 9.91, 21.19], [-0.0, 9.91, 21.2], [4.5, 6.61, 21.22], [1.06, 8.69, 21.24], [3.43, 7.83, 21.23], [1.06, 11.13, 21.22], [-2.57, 5.39, 21.21], [5.56, 6.6, 22.46], [-1.08, 3.3, 22.45], [1.95, 6.59, 23.28], [2.54, 9.96, 23.29], [-1.53, 3.32, 24.53], [0.02, 6.61, 24.42], [2.93, 6.62, 24.6], [1.46, 9.93, 24.5], [-1.9, 5.41, 24.68], [0.34, 11.11, 24.58], [4.05, 7.82, 24.6], [0.37, 8.72, 24.49], [2.56, 9.94, 25.69], [-4.22, 6.59, 25.72], [3.64, 7.69, 37.96], [1.65, 5.85, 37.53], [3.64, 4.14, 37.41], [1.64, 8.33, 36.19], [1.64, 5.85, 34.91], [-2.35, 10.59, 34.62], [3.64, 8.74, 34.35], [3.64, 6.29, 33.12], [-2.38, 10.44, 31.89], [3.65, 8.6, 31.63], [1.64, 6.73, 31.34], [1.6, 4.25, 30.03], [3.7, 8.4, 28.95], [1.59, 6.61, 28.7], [3.64, 4.82, 28.32], [1.72, 8.94, 27.37], [-4.35, 7.69, 37.96], [-0.35, 12.46, 37.53], [1.64, 10.74, 37.41], [-0.36, 1.73, 36.19], [-0.35, 12.46, 34.91], [1.64, 10.59, 34.62], [1.64, 2.14, 34.35], [-4.35, 6.29, 33.12], [1.66, 10.44, 31.91], [1.64, 1.99, 31.61], [5.64, 6.77, 31.29], [-0.35, 10.93, 30.16], [1.59, 1.78, 28.85], [5.64, 6.57, 28.48], [-4.32, 4.8, 28.34], [-0.49, 2.36, 27.16], [-0.35, 7.69, 37.96], [-2.35, 5.85, 37.53], [-0.35, 4.14, 37.41], [-2.36, 8.33, 36.19], [-2.35, 5.85, 34.91], [-0.35, 3.98, 34.62], [-0.35, 8.74, 34.35], [-0.35, 6.29, 33.12], [-0.34, 3.84, 31.9], [-0.35, 8.6, 31.61], [-2.34, 6.76, 31.32], [-2.31, 4.3, 30.11], [-0.33, 8.51, 28.9], [-2.29, 6.62, 28.63], [-0.38, 4.76, 28.11], [-2.29, 9.0, 27.31]], "relaxed_positions_A": [[-1.24, 9.91, 6.84], [-0.26, 6.6, 6.84], [-4.56, 6.6, 8.06], [-2.92, 9.91, 8.06], [-0.03, 3.3, 7.9], [-1.47, 6.6, 7.9], [1.11, 2.11, 7.88], [-2.6, 7.79, 7.88], [1.11, 4.49, 7.88], [3.39, 5.41, 7.88], [-0.49, 6.6, 9.24], [-1.01, 9.91, 9.24], [-4.09, 6.6, 10.09], [2.59, 3.3, 10.09], [-1.48, 9.91, 11.31], [5.97, 6.61, 11.31], [-3.0, 6.6, 11.31], [1.51, 3.3, 11.31], [4.06, 5.38, 11.32], [0.44, 4.52, 11.32], [-1.93, 7.83, 11.31], [0.44, 2.08, 11.31], [2.57, 3.3, 12.53], [-4.07, 6.61, 12.53], [-1.07, 9.91, 13.4], [-0.42, 6.61, 13.4], [-4.49, 6.61, 14.61], [2.99, 3.3, 14.61], [0.0, 3.3, 14.61], [-1.5, 6.61, 14.61], [1.07, 2.08, 14.61], [-2.57, 7.82, 14.61], [1.07, 4.52, 14.61], [3.42, 5.39, 14.61], [-0.42, 6.61, 15.83], [-1.07, 9.91, 15.83], [-4.07, 6.61, 16.7], [2.57, 3.3, 16.7], [-1.5, 9.91, 17.92], [0.0, 0.0, 17.92], [-2.99, 6.61, 17.92], [1.5, 3.3, 17.92], [4.07, 5.39, 17.92], [0.42, 4.52, 17.92], [-1.92, 7.82, 17.92], [0.42, 2.08, 17.92], [2.57, 3.3, 19.13], [-4.07, 6.61, 19.13], [-1.07, 9.91, 20.0], [-0.42, 6.61, 20.0], [-4.49, 6.6, 21.23], [2.98, 3.31, 21.21], [-0.01, 3.3, 21.23], [-1.5, 6.61, 21.21], [1.06, 2.08, 21.23], [-2.57, 7.83, 21.22], [1.06, 4.52, 21.22], [3.42, 5.39, 21.21], [-0.42, 6.6, 22.43], [-1.1, 9.92, 22.43], [-4.03, 6.57, 23.28], [2.54, 3.34, 23.28], [-1.58, 9.93, 24.49], [-5.98, 6.62, 24.52], [-3.06, 6.6, 24.61], [1.48, 3.32, 24.53], [4.04, 5.43, 24.69], [0.39, 4.53, 24.52], [-1.94, 7.8, 24.57], [0.4, 2.1, 24.48], [2.61, 3.29, 25.68], [1.72, 6.67, 25.69], [-1.24, 3.3, 6.84], [5.73, 6.6, 6.84], [1.43, 6.6, 8.06], [-2.92, 3.3, 8.06], [-0.03, 9.91, 7.9], [4.52, 6.6, 7.9], [1.11, 8.72, 7.88], [3.39, 7.79, 7.88], [1.11, 11.1, 7.88], [-2.6, 5.41, 7.88], [5.5, 6.6, 9.24], [-1.01, 3.3, 9.24], [1.9, 6.6, 10.09], [2.59, 9.91, 10.09], [-1.48, 3.3, 11.31], [-0.02, 6.61, 11.31], [2.99, 6.6, 11.31], [1.51, 9.91, 11.31], [-1.93, 5.38, 11.32], [0.44, 11.13, 11.32], [4.06, 7.83, 11.31], [0.44, 8.69, 11.31], [2.57, 9.91, 12.53], [1.92, 6.61, 12.53], [-1.07, 3.3, 13.4], [5.57, 6.61, 13.4], [1.5, 6.61, 14.61], [-2.99, 3.3, 14.61], [0.0, 9.91, 14.61], [4.49, 6.61, 14.61], [1.07, 8.69, 14.61], [3.42, 7.82, 14.61], [1.07, 11.13, 14.61], [-2.57, 5.39, 14.61], [5.57, 6.61, 15.83], [-1.07, 3.3, 15.83], [1.92, 6.61, 16.7], [2.57, 9.91, 16.7], [-1.5, 3.3, 17.92], [0.0, 6.61, 17.92], [2.99, 6.61, 17.92], [1.5, 9.91, 17.92], [-1.92, 5.39, 17.92], [0.42, 11.13, 17.92], [4.07, 7.82, 17.92], [0.42, 8.69, 17.92], [2.57, 9.91, 19.13], [1.92, 6.61, 19.13], [-1.07, 3.3, 20.0], [5.57, 6.61, 20.0], [1.51, 6.6, 21.22], [2.99, 9.91, 21.22], [-0.01, 9.91, 21.22], [4.5, 6.61, 21.22], [1.06, 8.69, 21.23], [3.43, 7.83, 21.22], [1.06, 11.13, 21.22], [-2.57, 5.39, 21.21], [5.56, 6.6, 22.45], [-1.1, 3.31, 22.45], [1.95, 6.6, 23.28], [2.53, 9.96, 23.28], [-1.53, 3.32, 24.57], [0.0, 6.62, 24.46], [2.92, 6.63, 24.61], [1.45, 9.94, 24.5], [-1.91, 5.42, 24.67], [0.33, 11.12, 24.56], [4.04, 7.83, 24.61], [0.36, 8.72, 24.5], [2.55, 9.96, 25.69], [-4.25, 6.6, 25.69], [3.67, 7.67, 37.99], [1.67, 5.84, 37.56], [3.67, 4.12, 37.44], [1.67, 8.32, 36.22], [1.67, 5.84, 34.94], [-2.32, 10.57, 34.64], [3.67, 8.73, 34.38], [3.67, 6.27, 33.15], [-2.37, 10.43, 31.9], [3.66, 8.57, 31.66], [1.67, 6.67, 31.36], [1.59, 4.21, 30.02], [3.69, 8.37, 28.97], [1.62, 6.6, 28.71], [3.68, 4.82, 28.36], [1.73, 8.94, 27.35], [-4.32, 7.67, 37.99], [-0.32, 12.44, 37.56], [1.67, 10.72, 37.44], [-0.33, 1.71, 36.22], [-0.32, 12.44, 34.94], [1.67, 10.57, 34.64], [1.67, 2.12, 34.38], [-4.32, 6.27, 33.15], [1.71, 10.43, 31.93], [1.68, 1.95, 31.61], [5.67, 6.75, 31.31], [-0.33, 10.91, 30.21], [1.65, 1.76, 28.82], [5.65, 6.57, 28.53], [-4.3, 4.78, 28.41], [-0.47, 2.38, 27.23], [-0.33, 7.67, 37.99], [-2.32, 5.84, 37.56], [-0.32, 4.12, 37.44], [-2.33, 8.32, 36.22], [-2.32, 5.84, 34.94], [-0.32, 3.97, 34.64], [-0.32, 8.73, 34.38], [-0.32, 6.27, 33.15], [-0.29, 3.81, 31.94], [-0.31, 8.57, 31.63], [-2.3, 6.73, 31.32], [-2.23, 4.28, 30.14], [-0.3, 8.46, 28.93], [-2.29, 6.59, 28.62], [-0.37, 4.8, 28.09], [-2.21, 9.04, 27.32]], "largest_force_eV_per_A": 0.03}, "run_times": ["structure search with the learned potential PET-MAD and D3 (192 atoms): 494 s on 16 vCPUs (AMD EPYC).", "r²SCAN+rVV10 potentials and edges of a bulk crystal in our DFT code (12 atoms): 5 s on 16 vCPUs (AMD EPYC).", "HSE06 band edges of a bulk crystal in our DFT code (12 atoms): 9 s on 16 vCPUs (AMD EPYC).", "r²SCAN+rVV10 relaxation of a slab in our DFT code, 5 runs (48 to 192 atoms): 44 to 1,001 s each on 16 vCPUs (AMD EPYC).", "r²SCAN+rVV10 single point of a slab in our DFT code, 2 runs (192 atoms): 221 to 323 s each on 60 vCPUs (Intel Xeon).", "r²SCAN+rVV10 single point of a slab in our DFT code, 3 runs (48 to 144 atoms): 60 to 180 s each on 16 vCPUs (AMD EPYC, Intel Xeon)."]}